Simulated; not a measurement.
{"series": "Triangular islands of Co on Co(0001)", "what_changes": "the island's size", "about": "These values are gathered from the members' own records, and the series may have further members that aren't given here. A pair of members is compared in the methods that have both. The methods disagree on it if two put it in opposite orders, each by more than any stated margin, and it's otherwise too close to tell if one is within that margin. Signs are counted likewise. A percentage is null where the mean size is within the margin. Agreement between methods doesn't show that they're right.", "quantities": [{"quantity": "the energy with A steps less that with B steps, in meV for each atomic length of outline", "methods_and_checks": ["Single points in VASP on PBEsol's structures, each stretched to the method's own bulk lattice, at 0 K and with no reconstruction. They haven't been checked against measurements. For cobalt, r²SCAN+rVV10 may be unreliable. Unlike PBEsol, RPBE and the LDA, it puts the fcc crystal below the hcp one in our runs, and its energies of steps on fcc Co(100) are 53 to 71% above PBEsol's."], "members": [{"member": "6 atoms", "note": "The single points leave forces of up to 0.43 eV/Å in r²SCAN+rVV10, so relaxing further in that method would change the energy more than usual.", "r²SCAN+rVV10": 18.5, "PBEsol": 27.0, "RPBE": 24.0}, {"member": "10 atoms", "r²SCAN+rVV10": 21.6, "PBEsol": 37.8, "RPBE": 33.6}, {"member": "15 atoms", "note": "The single points leave forces of up to 0.30 eV/Å in r²SCAN+rVV10, so relaxing further in that method would change the energy more than usual.", "r²SCAN+rVV10": 21.8, "PBEsol": 42.1, "RPBE": 37.1}], "agreement": {"margin": 3.0, "all methods": {"on_each_member's_sign": {"agree": 3, "disagree": 0}, "on_each_pair's_order": {"agree": 2, "disagree": 0, "too_close_to_tell": 1}}, "PBEsol against r²SCAN+rVV10": {"on_each_member's_sign": {"agree": 3, "disagree": 0}, "on_each_pair's_order": {"agree": 2, "disagree": 0, "too_close_to_tell": 1}, "mean_difference": 15.0, "mean_absolute_difference_as_percent_of_the_mean_size": 72.7, "mean_absolute_difference_in_changes_between_members_as_percent_of_their_mean_size": null}, "RPBE against r²SCAN+rVV10": {"on_each_member's_sign": {"agree": 3, "disagree": 0}, "on_each_pair's_order": {"agree": 2, "disagree": 0, "too_close_to_tell": 1}, "mean_difference": 10.9, "mean_absolute_difference_as_percent_of_the_mean_size": 53.0, "mean_absolute_difference_in_changes_between_members_as_percent_of_their_mean_size": null}}}]}